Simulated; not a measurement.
{"formula": "HfTaSb", "space_group": "I4/mmm", "property": "Bader charges", "method": {"name": "r²SCAN, with Bader's analysis of the density", "program": "our DFT code", "known_error": "In our tests on over 100 crystals, our DFT code's and VASP's mean charges of an element differed by 0.01 e in the median, and by about 0.3 e at most, in perchlorates, where our DFT code's match a calculation with all the electrons."}, "notes": ["A Bader charge is not an oxidation state: in a salt it's usually smaller, and in an alloy it also counts how the atoms share the space.", "Our own script averages the atoms' charges, and gives any maximum of the density on a bond between two like atoms of a non-metal or metalloid to those atoms.", "Electrons between the atoms, as in an electride, count as an atom's unless the density has a maximum there.", "The values leave out spin–orbit coupling."], "values": {"mean_charges_e": {"Hf": 1.27, "Ta": 0.24, "Sb": -1.51}, "mean_basin_volumes_Å3": {"Hf": 16.3, "Ta": 17.9, "Sb": 28.1}}, "structure": {"cell": {"a": 4.122, "c": 14.655}, "sites": [["Hf", "4e", 0, 0, 0.1603], ["Ta", "4c", 0, 0.5, 0], ["Sb", "4e", 0, 0, 0.3583]], "relaxed_in": "r²SCAN", "starting_structure": "a guess, made by putting other elements into a structure that a learned potential had relaxed, and scaling its cell"}, "ground_state": {"method": "r²SCAN", "program": "our DFT code", "energy_above_hull_meV_per_atom": 17, "magnetic_order": "none"}, "run_times": {"this_property": ["Our DFT code, r²SCAN single point with Bader charges (6 atoms, 800 k-points): 20 s on 4 vCPUs (AMD EPYC)."]}}